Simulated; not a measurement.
{"formula": "FrLiMgS2", "space_group": "I-4m2", "property": "effective masses", "method": {"name": "r²SCAN+rVV10 without spin–orbit coupling or phonons, as the bare bands' conductivity masses, averaged over each edge's carriers at 300 K", "program": "The DFT code and BoltzTraP2 26.3.1", "known_error": "In our tests against HSE06 with spin–orbit coupling, r²SCAN's mean masses were 8% off for the electrons of 12 semiconductors and 13% off for the holes of nine, which were mostly too light."}, "notes": ["A carrier's mass is the harmonic mean over directions.", "The distance to the next band is the least at one k-point, among the states within 0.1 eV of the edge.", "Spin–orbit coupling on its heavy atoms can change the masses markedly.", "Coordinates of k are in the reciprocal axes of the conventional cell.", "The remaining notes are on the crystal's structure and ground state.", "Nearly all the compounds of Fr from which the hull is built are copies of like elements' compounds, so a missing competing phase is likelier than usual.", "The gap in r²SCAN+rVV10 is typically 20 to 30% too narrow, by our tests."], "caution": "Some of these results are doubtful; see the notes after them.", "structure": {"cell": {"a": 4.195, "c": 14.233}, "sites": [["Fr", "2a", 0, 0, 0], ["Li", "2c", 0, 0.5, 0.25], ["Mg", "2d", 0, 0.5, 0.75], ["S", "4e", 0, 0, 0.3402]], "relaxed_in": "r²SCAN+rVV10", "starting_structure": "a guess, made by putting other elements into another crystal's structure, with its cell estimated from like compounds, by learned potentials and a fit to DFT's volumes"}, "values": {"electron_mass_mₑ": 0.44, "electron_masses_by_direction_mₑ": {"in the ab plane": 0.47, "along c": 0.39}, "electron_density_of_states_mass_mₑ": 0.48, "effective_density_of_conduction_states_at_300_K_per_cm3": 8.4e+18, "conduction_bottom_at": "zone-boundary point k = (0, 0, 1)", "distance_to_the_next_conduction_band_eV": 0.67, "hole_mass_mₑ": 2.9, "hole_masses_by_direction_mₑ": {"in the ab plane": 2.9, "along c": 3.0}, "hole_density_of_states_mass_mₑ": 7.2, "effective_density_of_valence_states_at_300_K_per_cm3": 4.9e+20, "valence_top_at": "near k = (0.2, 0.2, 0)", "distance_to_the_next_valence_band_eV": 0.0}, "ground_state": {"method": "r²SCAN+rVV10", "program": "dft", "energy_above_hull_meV_per_atom": 0, "magnetic_order": "none"}, "notes_on_the_results": {"notes": ["HSE06 puts the conduction bottom at Γ, so the electrons' masses may differ from these."]}, "run_times": {"this_property": ["r²SCAN+rVV10 single point with band energies, 5 runs (5 atoms, 64 k-points): from 16 s (bands at 1 k-point) to 49 s (bands at 246 k-points) on 4 vCPUs (Intel Xeon), summing to 2.6 min.", "r²SCAN+rVV10 single point with band energies, 2 runs (5 atoms, 64 k-points, bands at 320 k-points): 11 to 17 s each on 16 vCPUs (Intel Xeon).", "BoltzTraP2, band interpolation and Boltzmann transport (5 atoms, 4 bands, 573 irreducible k-points): 21 s on 4 vCPUs (AMD EPYC).", "Together these used 19 vCPU-minutes."]}}